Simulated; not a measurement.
{"formula": "CaP2N4", "space_group": "Cc", "property": "elastic stiffness", "method": {"name": "r²SCAN, from the stresses under strains of about 1% with the atoms relaxed, at 0 K", "program": "dft", "known_error": "In our tests of r²SCAN on semiconductors and insulators without moments, the bulk modulus was typically 6% from the measured one (167 crystals), and the shear modulus 4%, mostly too high (57)."}, "notes": ["The constants are the independent ones, in Voigt's notation, with x along a and y in the plane of a and b.", "The first three moduli are a polycrystal's, as Hill's means of Reuss's and Voigt's bounds, and they give the sound speeds and the Debye temperature. The hydrostatic bulk modulus is a single crystal's, in the limit of zero pressure. The minimum conductivity is Cahill's estimate of what vibrations alone would carry in the same solid fully disordered, at high temperature, and isn't the crystal's.", "An elastically stable crystal can still have unstable vibrations.", "The remaining notes are on the crystal's structure and ground state.", "The gap in r²SCAN is typically 20 to 30% too narrow, by our tests."], "caution": "The crystal's structure or ground state is in some doubt; see the notes after the results.", "values": {"bulk_modulus_GPa": 121, "shear_modulus_GPa": 71.1, "young_modulus_GPa": 178, "poisson_ratio": 0.25, "elastically_stable": true, "elastic_constants_GPa": {"C11": 160, "C12": 65.2, "C13": 127, "C22": 170, "C23": 93.1, "C33": 266, "C44": 105, "C55": 125, "C66": 61.9, "C15": 2.5, "C25": 36.9, "C35": -3.5, "C46": -8.4}, "density_g_per_cm3": 3.22, "hydrostatic_bulk_modulus_GPa": 112, "bulk_modulus_bounds_GPa": [112, 130], "shear_modulus_bounds_GPa": [63.2, 79.1], "universal_anisotropy_index": 1.4, "bulk_over_shear_modulus": 1.7, "young_moduli_along_x_y_z_GPa": [96.4, 122, 151], "linear_compressibilities_along_x_y_z_per_TPa": [4.39, 4.45, 0.1], "longitudinal_sound_speed_km_per_s": 8.18, "transverse_sound_speed_km_per_s": 4.7, "mean_sound_speed_km_per_s": 5.22, "debye_temperature_K": 686, "minimum_lattice_thermal_conductivity_W_per_m_K": 1.9}, "structure": {"cell": {"a": 6.896, "b": 11.502, "c": 5.325, "beta": 129.46}, "sites": [["Ca", "4a", 0, 0.1299, 0], ["P", "4a", 0.0099, 0.4793, 0.1313], ["P", "4a", 0.3095, 0.1853, 0.7864], ["N", "4a", 0.0294, 0.2367, 0.591], ["N", "4a", 0.1848, 0.492, 0.0233], ["N", "4a", 0.2685, 0.0626, 0.9044], ["N", "4a", 0.3978, 0.1561, 0.5649]], "relaxed_in": "r²SCAN", "starting_structure": "a guess, made by putting other elements into another crystal's structure, and relaxing or resizing it with learned potentials"}, "ground_state": {"method": "r²SCAN", "program": "dft", "energy_above_hull_meV_per_atom": 77, "magnetic_order": "none"}, "notes_on_the_results": {"notes": ["The remaining notes are on the crystal's structure and ground state.", "The crystal lies 77 meV per atom above another structure of this formula, one from our own calculations in space group Ama2."]}, "run_times": {"this_property": ["r²SCAN relaxation in a fixed cell for the elastic constants, 9 runs (14 atoms, 120 k-points): from 10 s (3 steps) to 21 s (6 steps) on 16 vCPUs (AMD EPYC), summing to 2.4 min."]}}